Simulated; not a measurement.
{"material": "Pm-3n Mo₃Ge(110) on F-43m InP(110)", "family": "metals on semiconductors and insulators", "design": {"substrate": "InP", "film": "Mo3Ge", "fit": 1}, "method": "One abrupt interface between two stoichiometric slabs in vacuum, at 0 K, with the film strained to the substrate. Indices are on the axes of each space group's standard setting. Each crystal was relaxed beforehand in r²SCAN+rVV10 in VASP. The learned potential PET-MAD ranked its faces and endings, and with D3 chose the arrangement, and but for magnetic metals and some other magnets set the film's thinning and inner displacements and each slab's far face, which DFT holds as they are. r²SCAN+rVV10 in our DFT code (PAW, 480 eV, dipole correction) relaxed up to 6 Å on each side of the interface, and the same atoms of each slab alone, for up to three pairs of endings. The values are those of the pair with the highest work of separation less the cost of its two cuts, which is the potential's less what the bare slabs gain in DFT. Band edges are those of the unstrained bulk crystals in HSE06, plus any spin–orbit shift from r²SCAN in VASP, lined up by the atoms' potentials in each slab's middle, and followed to the interface along any field there.", "check_against_measurements": {"summary": "The barriers were compared with published measurements on 249 pairs, whatever face was measured and with a pair's two barriers related by its measured gap, and were 0.45 eV off for electrons and 0.53 for holes (root mean square), with the largest misses on wide gaps. Their differences between two substrates under one metal beat predicting none, though for electrons only narrowly without the gaps of over 5 eV, but those between two metals on one substrate didn't: they were 0.44 eV off against 0.38, though 70% of those measured at 0.2 eV or more had the right sign. The works were compared with those of 62 pairs, mostly from liquid drops on ceramics or glass and then raised by 28% (the median by which the solid metals' calculated surface energies exceed their liquids' measured surface tensions), and were 0.76 J/m² too high on average, most of all on nitrides, SiC and diamond, and their differences were worse than predicting none (1.04 against 0.54 J/m²). The dipole is unchecked. Where two metals' barriers were calculated to differ by 0.65 eV or more, the measured difference was typically a third of that, so a ranking of metals is the calculation's, and may not hold in real contacts. The 25 electron barriers that were calculated at 0.6 eV or less, with 1.5 eV or more for holes, were 0.5 eV too low on average. About a fifth of the library was added after this comparison: most of its magnets, ordered alloys and semimetals, every crystal of over 24 atoms, and those with Pr, Nd or a noble gas. Eleven electron barriers with those metals, seven of them Cr's, were then 0.77 eV off, or 0.43 without Cr on BN, which was 2.2 eV too low. Three more were stopped unfinished.", "properties": {"electron barrier": {"bar": "missed, with an error in a change of substrate of 0.63 eV, against a bar of 0.40 and 1.31 for predicting no change", "least_change_taken_as_resolved": "0.65 eV"}, "hole barrier": {"bar": "missed, with an error in a change of substrate of 0.80 eV, against a bar of 0.40 and 1.71 for predicting no change", "least_change_taken_as_resolved": "0.8 eV"}}, "failed": {"a barrier's change between two metals on one substrate": "an error of 0.44 eV, against a bar of 0.40 and 0.38 for predicting no change", "work of separation": "an error in a change of 1.04 J/m², against a bar of 0.45 and 0.54 for predicting no change"}}, "known_limit": "Against measurements of liquid metals on crystals with a gap, this method's works of separation did worse than predicting no change. They are those of ideal, clean faces, and can be many times the measured ones, above all on diamond, SiC and nitrides. Our DFT code often warns that a k-mesh, which is shifted off Γ, lacks the crystal's symmetry. For 107 bulk crystals with that warning, the HSE06 gaps were within 0.1 eV of VASP's. Its effect on the slabs is untested.", "warnings": ["Nothing tests how far the two crystals would react in time, or whether this interface could be grown. Other faces, endings or oxygen contents can give very different values."], "caution": "Some of these results are doubtful; see the notes after them.", "substrate": {"formula": "InP", "space_group": "F-43m", "lattice_lengths_A": [5.886, 5.886, 5.886], "face": "(110)", "cells_in_the_ending": 1, "outer_planes_before_relaxing": "InP, InP at 2.1 Å", "on_the_relaxed_bare_face": "each element's outermost atom lies at a depth of 0.0 Å for P and 0.7 Å for In", "hse06_gap_eV": 1.38, "r2scan_rvv10_gap_without_spin_orbit_coupling_eV": 1.06, "spin_orbit_coupling_included": true, "bare_ionisation_energy_eV": 5.61, "bare_electron_affinity_eV": 4.23}, "film": {"formula": "Mo3Ge", "space_group": "Pm-3n", "lattice_lengths_A": [4.932, 4.932, 4.932], "face": "(110)", "cells_in_the_ending": 1, "outer_planes_before_relaxing": "Mo₂, Mo₂ at 0.9 Å, Mo₂ at 1.7 Å, Ge₂ at 2.6 Å", "on_the_relaxed_bare_face": "each element's outermost atom lies at a depth of 0.0 Å for Mo and 2.5 Å for Ge", "note": "The lattice lengths are the unstrained crystal's, and the bare levels the strained film's.", "bare_work_function_eV": 3.97}, "fit": "2 cells of Mo₃Ge(110) on 3 of InP(110), with [1-10] along [1-1-2], in 73.5 Å² and 130 atoms; the film is strained by +3.4% and +3.4% in the plane and −2.1% along its normal", "values": {"electron_barrier_eV": 0.44, "hole_barrier_eV": 0.94, "work_of_separation_J_per_m2": 3.27, "shortest_distance_across_A": 2.39, "interface_dipole_eV": -0.7}, "standard_errors": {}, "definitions": {"electron_barrier_eV": "The substrate's conduction edge less the Fermi level.", "hole_barrier_eV": "The Fermi level less the substrate's valence edge.", "work_of_separation_J_per_m2": "The energy to part the interface into two relaxed slabs, with the film still strained.", "shortest_distance_across_A": "The shortest distance between an atom of the substrate and one of the film.", "interface_dipole_eV": "How far joining raises the film's levels against the substrate's, from where a common vacuum level puts them."}, "search": ["the learned potential PET-MAD, with D3's dispersion, relaxed 32 placings of 3 pairs of endings, and has a work of separation of 3.36 J/m² for this one", "InP ends, before relaxing and in one cell of its face, in InP, InP at 2.1 Å", "Mo₃Ge ends, before relaxing and in one cell of its face, in Mo₂, Mo₂ at 0.9 Å, Mo₂ at 1.7 Å, Ge₂ at 2.6 Å"], "other_endings": ["in the same DFT with Mo₃Ge ending in Ge, Mo₂ at 0.9 Å, Mo₂ at 1.7 Å, Mo₂ at 2.6 Å (the cut goes through a plane of Ge₂, and leaves it partly filled, with Ge), which ranks 1.13 J/m² behind: electron barrier 0.42 eV, hole barrier 0.97 eV, dipole −0.05 eV and work of separation 2.19 J/m², with a bare work function of 4.59 eV for Mo₃Ge and Ge–P nearest across (its joined cell's furthest atom, of P, moved 1.80 Å; less sure, for a rearranged joined cell and the start of a reaction or of mixing)"], "bonding": "shortest distance across 2.39 Å (Mo–P, the film's atom first); contacts within 1.17 times their covalent radii and 0.7 Å of both atoms' shortest: Mo–P 17.7 per nm² at 2.39–2.99 Å, Mo–In 17.7 per nm² at 2.77–3.14 Å", "structure": {"cell_A": [[4.162, 5.886, 0.0], [-8.324, 5.886, 0.0], [0.0, 0.0, 48.0]], "symbols": "In P In P In P In P In P In P In P In P In P In P In P In P In P In P In P In P In P In P In P In P In P In P In P In P In P In P In P In P In P In P In P In P In P Ge Ge Mo Mo Mo Mo Mo Mo Ge Ge Mo Mo Mo Mo Mo Mo Ge Ge Mo Mo Mo Mo Mo Mo Ge Ge Mo Mo Mo Mo Mo Mo Ge Ge Mo Mo Mo Mo Mo Mo Ge Ge Mo Mo Mo Mo Mo Mo Ge Ge Mo Mo Mo Mo Mo Mo Ge Ge Mo Mo Mo Mo Mo Mo", "substrate_atoms": 66, "positions_from_the_learned_potential_A": [[-4.16, 5.47, 7.21], [-2.08, 10.12, 6.55], [-2.08, 8.82, 8.77], [-4.16, 7.35, 8.87], [-4.16, 5.87, 10.97], [-2.08, 10.27, 10.91], [-2.08, 8.83, 13.01], [-4.16, 7.36, 13.01], [-4.16, 5.89, 15.09], [-2.08, 10.3, 15.09], [-2.08, 8.83, 17.17], [-4.16, 7.36, 17.17], [-4.16, 5.89, 19.26], [-2.08, 10.3, 19.26], [-2.08, 8.83, 21.34], [-4.16, 7.36, 21.34], [-4.11, 5.75, 23.29], [-2.14, 10.33, 23.38], [-2.1, 8.7, 25.3], [-4.15, 7.16, 25.37], [-4.21, 5.85, 27.6], [-1.86, 9.83, 27.67], [-4.16, 11.35, 7.21], [2.08, 4.23, 6.55], [-6.24, 8.82, 8.77], [0.0, 1.47, 8.87], [-4.16, 11.75, 10.97], [2.08, 4.38, 10.91], [2.08, 2.94, 13.01], [0.0, 1.47, 13.01], [0.0, 0.0, 15.09], [2.08, 4.41, 15.09], [2.08, 2.94, 17.17], [0.0, 1.47, 17.17], [0.0, 0.0, 19.26], [2.08, 4.41, 19.26], [2.08, 2.94, 21.34], [0.0, 1.47, 21.34], [4.09, 5.9, 23.38], [2.06, 4.38, 23.48], [-6.23, 8.63, 25.45], [-0.17, 1.59, 25.35], [-8.2, 5.91, 27.28], [-5.25, 9.51, 27.77], [-0.0, 5.47, 7.21], [-2.08, 4.23, 6.55], [-2.08, 2.93, 8.77], [0.0, 7.35, 8.87], [0.0, 5.87, 10.97], [-2.08, 4.38, 10.91], [-2.08, 2.94, 13.01], [-0.0, 7.36, 13.01], [0.0, 5.89, 15.09], [-2.08, 4.41, 15.09], [-2.08, 2.94, 17.17], [-0.0, 7.36, 17.17], [0.0, 5.89, 19.26], [-2.08, 4.41, 19.26], [-2.08, 2.94, 21.34], [-0.0, 7.36, 21.34], [0.01, 5.9, 23.46], [-2.02, 4.36, 23.49], [-2.16, 3.48, 25.99], [0.14, 7.54, 25.44], [-0.46, 6.93, 27.82], [-0.48, 2.72, 28.49], [-0.5, 2.78, 41.45], [-0.45, 7.25, 41.45], [-3.0, 3.66, 40.73], [2.05, 6.38, 40.73], [-0.47, 5.02, 39.86], [-2.56, 6.49, 39.86], [0.1, 8.05, 39.03], [-1.06, 2.0, 39.03], [1.6, 5.75, 38.19], [-2.55, 4.3, 38.19], [-1.01, 6.48, 37.36], [0.05, 3.56, 37.36], [-2.56, 2.08, 36.5], [-4.64, 3.55, 36.5], [-2.04, 5.03, 35.64], [1.08, 5.02, 35.64], [-0.48, 2.82, 34.79], [-0.48, 7.23, 34.79], [-3.1, 3.54, 33.93], [2.13, 6.51, 33.97], [-0.49, 5.03, 33.12], [-2.56, 6.5, 33.06], [0.02, 7.96, 32.2], [-1.01, 2.09, 32.29], [1.56, 5.75, 31.49], [-2.57, 4.3, 31.4], [-1.06, 6.38, 30.48], [0.12, 3.64, 30.63], [-2.59, 2.04, 29.82], [-4.61, 3.57, 29.67], [-2.0, 4.55, 28.8], [1.43, 5.03, 28.96], [-4.66, 5.73, 41.45], [-4.62, 10.2, 41.45], [-7.16, 6.61, 40.73], [-2.11, 9.32, 40.73], [-4.64, 7.96, 39.86], [1.61, 3.55, 39.86], [-4.06, 10.99, 39.03], [-5.22, 4.94, 39.03], [-2.56, 8.69, 38.19], [-6.72, 7.24, 38.19], [-5.17, 9.42, 37.36], [-4.11, 6.5, 37.36], [-6.72, 5.02, 36.5], [-0.48, 0.61, 36.5], [-6.2, 7.97, 35.64], [-3.08, 7.96, 35.64], [-4.64, 5.76, 34.79], [-4.64, 10.17, 34.79], [-7.25, 6.47, 33.96], [-2.03, 9.44, 33.93], [-4.62, 7.97, 33.08], [1.61, 3.56, 33.13], [-4.11, 10.89, 32.25], [-5.16, 5.01, 32.21], [-2.53, 8.69, 31.34], [-6.66, 7.28, 31.48], [-5.14, 9.42, 30.46], [-4.09, 6.51, 30.47], [-6.69, 5.14, 29.77], [-0.51, 0.64, 29.96], [-6.52, 7.82, 28.93], [-3.29, 8.31, 28.85]], "relaxed_positions_A": [[-4.16, 5.47, 7.21], [-2.08, 10.12, 6.55], [-2.08, 8.82, 8.77], [-4.16, 7.35, 8.87], [-4.16, 5.87, 10.97], [-2.08, 10.27, 10.91], [-2.08, 8.83, 13.01], [-4.16, 7.36, 13.01], [-4.16, 5.89, 15.09], [-2.08, 10.3, 15.09], [-2.08, 8.83, 17.17], [-4.16, 7.36, 17.17], [-4.16, 5.89, 19.26], [-2.08, 10.3, 19.26], [-2.08, 8.83, 21.34], [-4.16, 7.36, 21.34], [-4.12, 5.76, 23.31], [-2.15, 10.33, 23.38], [-2.14, 8.68, 25.29], [-4.2, 7.17, 25.4], [-4.21, 5.85, 27.64], [-1.85, 9.79, 27.67], [-4.16, 11.35, 7.21], [2.08, 4.23, 6.55], [-6.24, 8.82, 8.77], [0.0, 1.47, 8.87], [-4.16, 11.75, 10.97], [2.08, 4.38, 10.91], [2.08, 2.94, 13.01], [0.0, 1.47, 13.01], [0.0, 0.0, 15.09], [2.08, 4.41, 15.09], [2.08, 2.94, 17.17], [0.0, 1.47, 17.17], [0.0, 0.0, 19.26], [2.08, 4.41, 19.26], [2.08, 2.94, 21.34], [0.0, 1.47, 21.34], [4.08, 5.91, 23.39], [2.05, 4.4, 23.46], [-6.26, 8.66, 25.44], [-0.19, 1.61, 25.36], [-8.14, 5.92, 27.27], [-5.19, 9.54, 27.77], [-0.0, 5.47, 7.21], [-2.08, 4.23, 6.55], [-2.08, 2.93, 8.77], [0.0, 7.35, 8.87], [0.0, 5.87, 10.97], [-2.08, 4.38, 10.91], [-2.08, 2.94, 13.01], [0.0, 7.36, 13.01], [0.0, 5.89, 15.09], [-2.08, 4.41, 15.09], [-2.08, 2.94, 17.17], [0.0, 7.36, 17.17], [0.0, 5.89, 19.26], [-2.08, 4.41, 19.26], [-2.08, 2.94, 21.34], [0.0, 7.36, 21.34], [-0.01, 5.91, 23.46], [-2.03, 4.36, 23.49], [-2.17, 3.48, 25.99], [0.11, 7.54, 25.46], [-0.45, 6.91, 27.83], [-0.44, 2.73, 28.48], [-0.49, 2.76, 41.46], [-0.44, 7.23, 41.46], [-2.99, 3.64, 40.73], [2.06, 6.36, 40.74], [-0.47, 5.0, 39.87], [-2.55, 6.47, 39.87], [0.11, 8.03, 39.04], [-1.05, 1.98, 39.04], [1.61, 5.73, 38.2], [-2.54, 4.27, 38.2], [-1.0, 6.46, 37.37], [0.06, 3.54, 37.37], [-2.55, 2.06, 36.51], [-4.63, 3.53, 36.51], [-2.03, 5.01, 35.65], [1.09, 5.0, 35.65], [-0.47, 2.8, 34.8], [-0.47, 7.21, 34.8], [-3.1, 3.53, 33.94], [2.13, 6.48, 33.97], [-0.48, 5.03, 33.14], [-2.55, 6.47, 33.09], [0.01, 7.92, 32.21], [-1.02, 2.09, 32.3], [1.58, 5.71, 31.46], [-2.54, 4.28, 31.41], [-1.05, 6.38, 30.48], [0.12, 3.63, 30.63], [-2.58, 2.04, 29.81], [-4.6, 3.54, 29.7], [-2.0, 4.53, 28.77], [1.44, 5.01, 28.95], [-4.65, 5.7, 41.46], [-4.61, 10.18, 41.46], [-7.15, 6.59, 40.73], [-2.1, 9.3, 40.74], [-4.63, 7.94, 39.87], [1.62, 3.53, 39.87], [-4.05, 10.97, 39.04], [-5.21, 4.92, 39.04], [-2.55, 8.67, 38.2], [-6.71, 7.22, 38.2], [-5.16, 9.4, 37.37], [-4.1, 6.48, 37.37], [-6.71, 5.0, 36.51], [-0.47, 0.59, 36.51], [-6.19, 7.95, 35.65], [-3.07, 7.94, 35.65], [-4.63, 5.74, 34.8], [-4.63, 10.15, 34.8], [-7.23, 6.46, 33.97], [-2.02, 9.42, 33.94], [-4.62, 7.95, 33.09], [1.63, 3.55, 33.14], [-4.09, 10.87, 32.24], [-5.12, 5.0, 32.22], [-2.52, 8.66, 31.36], [-6.67, 7.29, 31.48], [-5.1, 9.4, 30.44], [-4.08, 6.47, 30.49], [-6.65, 5.16, 29.78], [-0.5, 0.64, 29.94], [-6.48, 7.79, 28.91], [-3.3, 8.3, 28.89]], "largest_force_eV_per_A": 0.031}, "notes_on_the_results": {"warnings": ["The joined cell has rearranged, moving an atom of P in InP by 2.5 Å, and another search could end elsewhere."]}, "run_times": ["structure search with the learned potential PET-MAD and D3 (130 atoms): 314 s on 16 vCPUs (Intel Xeon).", "r²SCAN+rVV10 potentials and edges of a bulk crystal in our DFT code (2 atoms): 13 s on 16 vCPUs (Intel Xeon).", "HSE06 band edges of a bulk crystal in our DFT code (2 atoms): 19 s on 16 vCPUs (Intel Xeon).", "r²SCAN+rVV10 relaxation of a slab in our DFT code, 5 runs (64 to 130 atoms): 59 to 370 s each on 16 vCPUs (AMD EPYC, Intel Xeon).", "r²SCAN+rVV10 single point of a slab in our DFT code, 2 runs (130 atoms): 150 to 169 s each on 60 vCPUs (AMD EPYC).", "r²SCAN+rVV10 single point of a slab in our DFT code, 3 runs (64 to 66 atoms): 73 to 116 s each on 16 vCPUs (AMD EPYC)."]}